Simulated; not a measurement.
{"formula": "Ni3AgSi6", "space_group": "R-3m", "property": "Bader charges", "method": {"name": "r²SCAN, with Bader's analysis of the density", "program": "our DFT code", "known_error": "In our tests on over 100 crystals, our DFT code's and VASP's mean charges of an element differed by 0.01 e in the median, and by about 0.3 e at most, in perchlorates, where our DFT code's match a calculation with all the electrons."}, "notes": ["Sites are numbered by element in the order of the structure's list, and are given only where an element's atoms differ by 0.05 e or more.", "A Bader charge is not an oxidation state: in a salt it's usually smaller, and in an alloy it also counts how the atoms share the space.", "Our own script averages the atoms' charges, and gives any maximum of the density on a bond between two like atoms of a non-metal or metalloid to those atoms.", "Electrons between the atoms, as in an electride, count as an atom's unless the density has a maximum there."], "structure": {"cell": {"a": 3.758, "c": 33.864}, "sites": [["Ni", "3a", 0, 0, 0], ["Ni", "6c", 0, 0, 0.4238], ["Ag", "3b", 0, 0, 0.5], ["Si", "6c", 0, 0, 0.0695], ["Si", "6c", 0, 0, 0.2173], ["Si", "6c", 0, 0, 0.3569]], "relaxed_in": "r²SCAN", "starting_structure": "a guess, made by putting other elements into another crystal's structure, and relaxing or resizing it with learned potentials"}, "values": {"mean_charges_e": {"Ni": -1.01, "Ag": -0.05, "Si": 0.51}, "charges_of_unlike_sites_e": {"Ni1": -1.1, "Ni2": -0.97, "Si1": 0.57, "Si2": 0.37, "Si3": 0.61}, "mean_basin_volumes_Å3": {"Ni": 13.3, "Ag": 19.1, "Si": 13.2}}, "ground_state": {"method": "r²SCAN", "program": "our DFT code", "energy_above_hull_meV_per_atom": 29, "magnetic_order": "none"}, "run_times": {"this_property": ["Our DFT code, r²SCAN single point with Bader charges (10 atoms, 784 k-points): 49 s on 4 vCPUs (AMD EPYC)."]}}